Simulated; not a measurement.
{"series": "On bare hexagonal La₂O₃(0001), HL hands one L to one La atom, while the rest of it bonds to an O atom", "what_changes": "the ligand L", "about": "These values are gathered from the members' own records, and the series may have further members that aren't given here. A pair of members is compared in the methods that have both. The methods disagree on it if two put it in opposite orders, each by more than any stated margin, and it's otherwise too close to tell if one is within that margin. Signs are counted likewise. A percentage is null where the mean size is within the margin. Agreement between methods doesn't show that they're right.", "quantities": [{"quantity": "the reaction energy, in eV", "methods_and_checks": ["A model of a step in thermal atomic layer etching. Materials and reagents are varied systematically, so this pair needn't be a known or workable etch. A star marks what is bound to the surface. Each gas is the one written molecule, though some would condense or form dimers, as those of Al and Ga do strongly. Plane-wave PAW DFT on slabs in the DFT code, with no zero-point terms. A learned potential proposed the structures, r²SCAN+rVV10 converged them, and any other method is a single point on those. This sort of step hasn't been checked against measurements on surfaces. RPBE has no dispersion term, so can put a state that dispersion binds, as it does a large adsorbed molecule, far too high. The methods' agreement is therefore also counted without it. A search with twice the effort and another seed led DFT to a highest saddle or a product over 0.1 eV lower in 8 of 28 repeated cases (by up to 1.19 eV), and to another sort of outcome in 3. On bare oxides alone, it found a lower one in 4 of 7."], "members": [{"member": "acac", "note": "O* + Hacac → O–H* + acac*. acac is acetylacetonate. The surface after is in the lowest form that was found with the ligand on that atom, and not the path's own. The surface's own O may have changed sites or bonds in it.", "r²SCAN+rVV10": -1.94, "rev-vdW-DF2": -1.58, "RPBE": -0.34, "HSE06-D3(BJ)": -2.06, "ωB97M-V": -2.03}, {"member": "hfac", "note": "O* + Hhfac → O–H* + hfac*. hfac is hexafluoroacetylacetonate. It's to the lowest product that was found, and not the path's own. Its own record lists a doubt. r²SCAN+rVV10 chose that product, and in RPBE the path's own is lower.", "r²SCAN+rVV10": -2.54, "HSE06-D3(BJ)": -2.53, "rev-vdW-DF2": -2.03, "ωB97M-V": -2.62}]}]}